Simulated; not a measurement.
{"reaction": "MoF6 + SiH(CH3)3 → MoHF5 + SiF(CH3)3", "what": "Exchange of ligands in the gas: F on Mo changes places with H on the Si of SiH(CH3)3.", "about": "One reaction of two uncharged molecules in the gas. The first is a precursor for atomic layer or chemical vapour deposition, a fragment of one or the product of its earlier exchanges, and the other a co-reactant, etchant, by-product or radical that it may meet. Such reactions run where doses overlap, and are only analogues of those on a surface. The reaction was listed by rule, so the same pair may react faster in another way, and its molecules may never have been made. Each is taken as a monomer, though some, such as BH3 and many of Al's, dimerise. Formulas show which atoms are joined, and no multiple bonds.", "method": {"program": "PySCF 2.15.1, in Gaussian basis sets with density fitting. Elements beyond Kr have scalar-relativistic core potentials, and lighter ones no relativity.", "search": "The learned potential OrbMol-v2 searched each molecule's shapes, conformers and spins. It sought the path from random guesses with the bonds half made, and by drawing the free molecules together, and followed each saddle down on both sides. Isomers of one complex are taken to interconvert freely.", "structures": "The lowest few forms of each molecule and the lowest path's saddles were relaxed in ωB97X-D3(BJ), in def2-TZVP with def2-SVP on C and H. So were that path's intermediates, and the reactants' complex and the deepest one where the potential binds them by over 34 kJ/mol, in one whole spin. That functional also gave the harmonic vibrations (by finite differences), the dipoles, the Mayer bond orders and the Hirshfeld charges, whose free atoms are spherical, spin-restricted Hartree–Fock ones.", "energies": "Single points on those structures in def2-TZVPD, with no counterpoise correction. ωB97M-V is the main method, and each molecule has the spin that is lowest in it. Open shells are unrestricted, and so is a singlet saddle, pair's complex or molecule with a partly filled d shell, where ωB97X-D3(BJ) finds that lower. Those states were tested for stability only in that functional, from which the others start. The d⁰ molecules of Cr, Ru and Os were tested too, unless a doubt says otherwise, but are taken as open shells only where all four functionals prefer that by 8 kJ/mol or more, since exact exchange favours it. Other singlet molecules are restricted and untested. r²SCAN has no exact exchange, and usually puts barriers too low. Spin–orbit coupling is left out, but for the levels of free O, OH and halogen atoms, which are from separate first-order PBE0 runs in our DFT code.", "CCSD(T)": "On restricted Hartree–Fock orbitals with a frozen core, in def2-TZVPP, plus MP2's change on going to def2-QZVPP. It isn't extrapolated to a complete basis. Transition metals' outer s and p shells, and the d shells of Ga to Br and In to I, are correlated in these valence bases with no counterpoise correction, which overbinds their saddles and complexes (by up to 26 kJ/mol, or 39%, in a few tests in MP2).", "thermal_terms": "Ideal gases at 1 bar, of rigid rotors with unscaled harmonic vibrations, each in one conformer. The entropy of modes under about 100 cm⁻¹ is damped by Grimme's formula. All the methods share these terms.", "rates": "Transition-state theory from the free reactants over each saddle, with Eckart's tunnelling. That is in series with their meeting, as hard spheres 5 Å across, and with the products' parting, by detailed balance with such a meeting (or for a single product, with its falling apart at kT/h). They're forward rates, in the limit of high pressure, with any complex in a steady state. An error of 10 kJ/mol changes one eightfold at 300 °C. The shared entropies' error can be tenfold too, and isn't in the spread."}, "known_errors": ["Against measurements on small molecules, ωB97M-V missed three of our five marks. Its reaction enthalpies are off by 7 kJ/mol on average (8%) in 27 cases with no transition metal, which passed, and by 20 (24%) in 14 with one, which missed. Its 16 rates of abstraction are off threefold on average, which passed. Its 12 other rates are off twentyfold, and their changes between like cases by 106%, which missed. The worst are its only two of transition metals: Ti(NMe2)4 with NH3 is ten million times too slow, for no known reason, and Fe(CO)4 with H2, which changes spin, 20,000 times too fast. Its 20 activation energies are off by 7 kJ/mol (42%), which missed. In that order CCSD(T), which lacks that Ti case, is off by 6%, 16%, elevenfold, eightfold and 21%. Four more cases have no calculated rate. Nearly all the rates are of silanes and germanes, and none is of Mo, W, Ru, Rh or Ir, nor of an exchange between centres, a silylation, an addition to an oxo or a transfer of O.", "In 47 random cases with a rate, most of them small, a separate search from other random starts gave one over ten times higher in 1 (2%), by 300,000 times, and over ten times lower in 2.", "DFT refines only the potential's lowest saddle for a stage, unless that fails. "], "molecules": {"MoF6": {"spin": "singlet", "reacting_bonds": ["Mo–F 1.82 Å, order 0.97"], "charges_e": ["Mo +1.15"], "dipole_D": 0.0, "symmetry_number": 24}, "SiH(CH3)3": {"spin": "singlet", "reacting_bonds": ["Si–H 1.49 Å, order 0.94"], "charges_e": ["Si +0.36"], "dipole_D": 0.64, "symmetry_number": 3}, "MoHF5": {"spin": "singlet", "reacting_bonds": ["Mo–H 1.65 Å, order 0.92"], "charges_e": ["Mo +1.06"], "dipole_D": 0.94, "symmetry_number": 1}, "SiF(CH3)3": {"spin": "singlet", "reacting_bonds": ["Si–F 1.62 Å, order 1.07"], "charges_e": ["Si +0.45"], "dipole_D": 1.9, "symmetry_number": 3}}, "reaction_enthalpy_at_298_K_kJ_mol": {"ωB97M-V": -44.2, "PW6B95-D3(BJ)": -39.6, "PBE0-D3(BJ)": -34.0, "r²SCAN-D4": -15.6, "CCSD(T)": -45.0, "range": "29.4 kJ/mol, 82% of their mean size", "signs": "agree"}, "of_which_zero_point_kJ_mol": 2.2, "reaction_entropy_at_298_K_J_mol_K": 23.4, "ωB97M-V_reaction_free_energy_at_1_bar_kJ_mol": {"100 °C": -52.9, "200 °C": -55.1, "300 °C": -57.3, "400 °C": -59.5}, "paths": [{"whole_spin": "singlet", "tries": 128, "path": "The lowest found. A lower one may exist.", "stages": [{"saddle_between": "the reactants' complex and the products' complex, by descents on the potential, whose saddle is like this one", "imaginary_mode_cm-1": "208i", "enthalpy_over_the_free_reactants_at_298_K_kJ_mol": {"ωB97M-V": 54.9, "PW6B95-D3(BJ)": 47.0, "PBE0-D3(BJ)": 55.0, "r²SCAN-D4": 54.7, "range": "8.0 kJ/mol, 15% of their mean size", "signs": "agree"}, "of_which_zero_point_kJ_mol": 7.3, "entropy_at_298_K_J_mol_K": -163.2, "parting": ["Mo–F 2.00 Å, order 0.57", "Si–H 1.67 Å, order 0.34"], "forming": ["Mo–H 1.76 Å, order 0.57", "Si–F 2.10 Å, order 0.31"], "other_bonds_between_the_two": ["Mo–Si 3.07 Å, order 0.22"], "charge_on_the_first_reactants_atoms_e": -0.2, "structure_Å": "Mo 0.00 0.00 0.00; F 0.83 -1.62 -0.26; F -1.04 -1.02 1.16; F 0.23 0.88 1.59; F 0.19 0.18 -1.99; F 1.68 0.69 -0.25; F -1.24 1.30 -0.35; C -2.73 -2.29 -1.97; H -3.19 -2.73 -2.87; H -2.33 -3.11 -1.35; H -3.52 -1.78 -1.39; Si -1.37 -1.11 -2.52; H -1.25 -0.88 -0.87; C -2.16 0.34 -3.35; H -2.63 1.00 -2.61; H -1.43 0.93 -3.92; H -2.95 -0.02 -4.03; C -0.08 -2.11 -3.38; H 0.51 -2.68 -2.64; H -0.57 -2.83 -4.05; H 0.61 -1.48 -3.96"}]}], "rates": {"°C": [100, 200, 300, 400], "log10_rate_constant_cm3_per_molecule_and_s": {"ωB97M-V": [-22.7, -21.0, -19.8, -19.0], "PW6B95-D3(BJ)": [-21.6, -20.1, -19.1, -18.4], "PBE0-D3(BJ)": [-22.7, -21.0, -19.8, -19.0], "r²SCAN-D4": [-22.7, -20.9, -19.8, -19.0], "range": [1.1, 0.9, 0.7, 0.6]}, "ωB97M-V_log10_chance_per_collision": [-13.2, -11.5, -10.4, -9.6], "ωB97M-V_limited_at_300_°C_by": "a saddle", "ωB97M-V_tunnelling_factor_at_the_highest_saddle": [1.0, 1.0, 1.0, 1.0]}, "doubts": ["Some of these results are doubtful; see the notes after them."], "notes_on_the_results": {"doubts": ["On the potential the singlet saddle's descent towards the reactants stops in a strained form, about 24 kJ/mol over them. The way between the two wasn't sought, so the barrier may be higher."]}, "run_times": ["search over shapes, conformers and spins, with the learned potential OrbMol-v2, 4 runs (7 to 14 atoms): 17 to 35 s each on 4 vCPUs (AMD EPYC, Intel Xeon).", "ωB97X-D3(BJ) relaxations and vibrations, and single points in four functionals, in PySCF, 3 runs (7 to 14 atoms): 220 to 287 s each on 8 vCPUs (AMD EPYC, Intel Xeon).", "ωB97X-D3(BJ) relaxations and vibrations, and single points in four functionals, in PySCF (14 atoms): 213 s on 4 vCPUs (AMD EPYC).", "search for a reaction's path, with the learned potential OrbMol-v2, 2 runs (21 atoms): 397 to 426 s each on 16 vCPUs (Intel Xeon).", "ωB97X-D3(BJ) saddle search and vibrations, and single points in four functionals, in PySCF (21 atoms): 1,844 s on 16 vCPUs (AMD EPYC).", "CCSD(T) in a triple-zeta basis, and MP2 in that and a quadruple-zeta one, in PySCF (7 atoms): 585 s on 16 vCPUs (AMD EPYC).", "CCSD(T) in a triple-zeta basis, and MP2 in that and a quadruple-zeta one, in PySCF, 3 runs (7 to 14 atoms): 525 to 765 s each on 8 vCPUs (AMD EPYC, Intel Xeon)."]}